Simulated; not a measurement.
{"formula": "Ba2Ga2O5", "space_group": "Imma", "property": "Bader charges", "method": {"name": "r²SCAN, with Bader's analysis of the density", "program": "our DFT code", "known_error": "In our tests on over 100 crystals, our DFT code's and VASP's mean charges of an element differed by 0.01 e in the median, and by about 0.3 e at most, in perchlorates, where our DFT code's match a calculation with all the electrons."}, "notes": ["Sites are numbered by element in the order of the structure's list, and are given only where an element's atoms differ by 0.05 e or more.", "A Bader charge is not an oxidation state: in a salt it's usually smaller, and in an alloy it also counts how the atoms share the space.", "Our own script averages the atoms' charges, and gives any maximum of the density on a bond between two like atoms of a non-metal or metalloid to those atoms.", "The remaining notes are on the crystal's structure and ground state.", "The gap in r²SCAN is typically 20 to 30% too narrow, by our tests."], "caution": "The crystal's structure or ground state is in some doubt; see the notes after the results.", "values": {"mean_charges_e": {"Ba": 1.55, "Ga": 1.9, "O": -1.38}, "charges_of_unlike_sites_e": {"Ga1": 1.93, "Ga2": 1.86}, "mean_basin_volumes_Å3": {"Ba": 22.2, "Ga": 8.7, "O": 13.6}}, "structure": {"cell": {"a": 5.769, "b": 15.347, "c": 5.87}, "sites": [["Ba", "8h", 0, 0.1176, 0.5007], ["Ga", "4a", 0, 0, 0], ["Ga", "4e", 0, 0.25, 0.0579], ["O", "4c", 0.25, 0.25, 0.25], ["O", "8g", 0.25, 0.0073, 0.25], ["O", "8h", 0, 0.1392, 0.9424]], "relaxed_in": "r²SCAN", "starting_structure": "a guess, made by putting other elements into another crystal's structure, and relaxing or resizing it with learned potentials"}, "ground_state": {"method": "r²SCAN", "program": "our DFT code", "energy_above_hull_meV_per_atom": 100, "magnetic_order": "none"}, "notes_on_the_results": {"notes": ["The remaining notes are on the crystal's structure and ground state.", "Learned potentials relaxed some other structures of this formula and put them higher, and DFT didn't calculate them, so one may still be lower."]}, "run_times": {"this_property": ["Our DFT code, r²SCAN single point with Bader charges (18 atoms, 147 k-points): 22 s on 4 vCPUs (AMD EPYC)."]}}